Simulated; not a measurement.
{"property": "local vibrational modes of a defect", "host": "wurtzite GaN", "formula": "GaN", "defect": "Na on a site of Ga", "symbol": "Na_Ga", "charge": "-1", "space_group_of_the_host": "P6_3mc", "series": ["Local modes of an atom on a site of Ga in wurtzite GaN", "Local modes of Na_Ga in wurtzite GaN, by charge", "Local modes of Na_Ga(-1) across hosts"], "method": "Every value is calculated by DFT, and not measured, in the plane-wave PAW program VASP 6.6.1, and is in the meta-GGA r²SCAN unless it's under another method's name. The cell has 72 sites, on the lattice of r²SCAN in our DFT code, with one mean-value k-point, a cutoff of 500 eV and the PAW files Ga_d_GW, N_GW_new and Na_pv. Its charge has a uniform background, and its forces no correction for that. Each run began with a rough one in PBEsol, from neutral atoms, whose mismatch in charge can set off a BRMIX warning there. The form and spin that it starts from were the lowest at this charge in HSE06, in a search of many sites, shapes and spins in our DFT code, in which this charge is stable for some Fermi levels. That leaves out states whose carrier spreads into the host's bands. Such a search misses a lower form in about 4% of cases. r²SCAN relaxed that start, and moved the light atom (Na#1) by ±0.02 Å along three axes. The other force constants began as the perfect supercell's in r²SCAN, with guessed springs for new bonds. Those that a local mode needs were then calculated, by further moves along it, until at least 95% of it lay along calculated moves. That analysis is by our own code. To compare methods, the screened hybrid HSE06 and the GGAs PBEsol and RPBE were each set to relax the defect in that cell, and to move it there along the highest of those modes, up to three (only the highest of a degenerate set), allowing for a small change in their shape. All keep that one lattice. Each method's own would change its values. There is no dispersion term, spin–orbit coupling, temperature or zero-point expansion of the lattice.", "lab_check": "For modes of heavier atoms, r²SCAN passed a check against 45 measured lines in semiconductors, with none in an oxide. It found no mode for one. Its harmonic values of the rest were 2.0% off on average and 9% at worst, and its changes between defects in one host were 8% off, with the right sign in 269 of the 270 that were over 3%. HSE06 was about 2% off, and PBEsol and RPBE 3 to 4% too low. Over both H and heavier atoms, 45 isotope shifts were 4.6% off. Most of the measured lines were read in abstracts, reviews and tables, and no mode in a gap of the host's bands was among them.", "known_error": "In 95 defects in oxides, nitrides and other crystals with wide gaps, a cell of about twice this size changed local modes by 0.5% on average and 2.6% at most, but for one that relaxed otherwise. A 2×2×2 k-mesh changed those of about 120 defects by 0.2% on average and 3% at most. Harder PAW files at 950 eV changed 115 defects' modes by 0.5% on average and 7% at most. Moving every atom changed three defects' by at most 0.2%. A mode near a band's edge can count as local in one cell and not in another, and one can be missed if it's weakly localised, above all in a gap, or if it lies mostly on a displaced neighbour. Under 1,000 cm⁻¹ HSE06's values, which come from its forces, are now and then rough. ", "definitions": "A local mode here lies outside the perfect crystal's phonon bands (over 1% above their top, or in a gap and 2.5% clear of them), and has at least 30% of its kinetic energy on the light atoms and their neighbours. The defect's other atoms may have modes of their own, which are given apart, and only where they were calculated and lie over 2% above the bands. The point group is that of the atoms within about 3 Å of the defect, to 0.05 Å. Modes that it makes degenerate are given as one, at their mean, since the cell's shape and its k-points can split them, and can lower the point group too. Wavenumbers are harmonic unless they're called anharmonic, and are for each element's commonest isotope. Whether a mode shows in infrared absorption or Raman scattering isn't calculated. A light atom's force constants and own wavenumbers are with every other atom held, along its three principal axes, and aren't lines of a spectrum. Its quartiles are those of the wavenumbers among which its kinetic energy along that axis is shared once all atoms move. Inside the host's bands these are rough, since they rest mostly on the perfect crystal's force constants, and are no sharp lines. A small v is a vacancy.", "notes": ["In r²SCAN an empty level lies only 0.13 eV above a filled one of the same spin, which can soften its modes too much.", "PBEsol has no values, as its electrons didn't keep one state with a gap."], "structure_in_r²SCAN": {"shape": "One Na lies on a 4-fold site of Ga, with 4 N at 2.18 to 2.22 Å.", "point_group": "Cs, but within 0.15 Å of C3v", "atoms_Å": {"Na#1": "0.000 0.000 0.000", "N#2": "0.004 2.080 -0.667", "N#3": "1.808 -1.032 -0.670", "N#4": "0.004 0.010 2.200", "N#5": "-1.832 -1.038 -0.690"}, "largest_force_left_eV/Å": 0.009}, "electrons_in_r²SCAN": {"net_spin_μB": 1, "moments_in_the_atoms'_spheres_μB": {"N#2": 0.07, "N#3": 0.08, "N#5": 0.39}, "least_gap_within_one_spin_at_the_k_point_eV": 0.13, "energies_of_other_net_spins_above_it_unrelaxed_eV": {"3 μB": 3.27}}, "top_of_the_host's_phonon_bands_in_r²SCAN": "742 cm⁻¹, from the force constants of a perfect cell of 156 sites. Those lack the long-range field of the longest longitudinal optical waves, which may lie higher, or in a gap. Without that field a gap among the optical bands can also close, and a mode in it then isn't listed.", "local_modes": [{"r²SCAN_wavenumber_cm⁻¹": 765, "degeneracy": 1, "lies": "3% above the host's phonon bands, but so near them that the longest longitudinal optical waves, which the cell lacks, may reach it", "motion": "It's mostly a motion of other atoms, with under a tenth of its kinetic energy on Na#1.", "shares_of_its_kinetic_energy": {"N#2": 0.43, "N#3": 0.33}, "moves_for_a_longest_of_1": {"N#2": "-0.94 0.16 0.31", "N#3": "-0.28 -0.77 0.29", "N#4": "-0.07 -0.05 -0.01"}, "by_method_cm⁻¹": {"r²SCAN": 765, "HSE06": 778, "RPBE": 742}, "methods'_range_as_%_of_their_mean": 4.7}, {"r²SCAN_wavenumber_cm⁻¹": 758, "degeneracy": 1, "lies": "2% above the host's phonon bands, but so near them that the longest longitudinal optical waves, which the cell lacks, may reach it", "motion": "It's mostly a motion of other atoms, with under a tenth of its kinetic energy on Na#1.", "shares_of_its_kinetic_energy": {"N#4": 0.33, "N#2": 0.27, "N#3": 0.12}, "moves_for_a_longest_of_1": {"N#2": "-0.29 0.27 0.82", "N#3": "0.24 0.53 -0.18", "N#4": "-0.05 1.00 -0.02", "N#5": "-0.09 0.13 -0.01"}, "by_method_cm⁻¹": {"r²SCAN": 758, "HSE06": 766, "RPBE": 735}, "methods'_range_as_%_of_their_mean": 4.1}, {"r²SCAN_wavenumber_cm⁻¹": 758, "degeneracy": 1, "lies": "2% above the host's phonon bands, but so near them that the longest longitudinal optical waves, which the cell lacks, may reach it", "motion": "It's mostly a motion of other atoms, with under a tenth of its kinetic energy on Na#1.", "shares_of_its_kinetic_energy": {"N#4": 0.36, "N#3": 0.24, "N#2": 0.1}, "moves_for_a_longest_of_1": {"N#2": "0.37 0.12 0.36", "N#3": "0.19 -0.17 0.78", "N#4": "1.00 0.01 -0.03", "N#5": "0.02 -0.08 -0.03"}, "by_method_cm⁻¹": {"r²SCAN": 758, "HSE06": 768, "RPBE": 731}, "methods'_range_as_%_of_their_mean": 4.8}, {"r²SCAN_wavenumber_cm⁻¹": 750, "degeneracy": 1, "lies": "1% above the host's phonon bands, but so near them that the longest longitudinal optical waves, which the cell lacks, may reach it", "motion": "It's mostly a motion of other atoms, with under a tenth of its kinetic energy on Na#1.", "shares_of_its_kinetic_energy": {"N#2": 0.38, "N#3": 0.24, "N#4": 0.08}, "moves_for_a_longest_of_1": {"N#2": "0.82 0.19 0.53", "N#3": "-0.43 -0.65 -0.17", "N#4": "-0.42 0.20 0.00", "N#5": "0.09 -0.20 0.05"}}, {"r²SCAN_wavenumber_cm⁻¹": 508, "degeneracy": 1, "lies": "in the gap between the host's phonon bands, from 342 to 538 cm⁻¹", "shares_of_its_kinetic_energy": {"N#2": 0.4, "N#3": 0.26, "Na#1": 0.19}, "moves_for_a_longest_of_1": {"Na#1": "0.25 -0.48 0.05", "N#2": "0.02 0.94 -0.35", "N#3": "-0.66 0.38 0.28", "N#4": "0.00 0.01 -0.09"}, "changes_of_bonds_with_those_moves": {"Na#1–N#2": 1.47, "Na#1–N#3": -1.23, "Na#1–N#4": -0.14}}, {"r²SCAN_wavenumber_cm⁻¹": 502, "degeneracy": 1, "lies": "in the gap between the host's phonon bands, from 342 to 538 cm⁻¹", "shares_of_its_kinetic_energy": {"N#4": 0.32, "N#3": 0.23, "Na#1": 0.17, "N#2": 0.12}, "moves_for_a_longest_of_1": {"Na#1": "0.30 0.08 -0.47", "N#2": "-0.02 -0.56 0.24", "N#3": "-0.69 0.37 0.33", "N#4": "0.02 0.01 1.00", "N#5": "-0.16 -0.10 -0.03"}, "changes_of_bonds_with_those_moves": {"Na#1–N#2": -0.83, "Na#1–N#3": -1.2, "Na#1–N#4": 1.47, "Na#1–N#5": 0.33}}, {"r²SCAN_wavenumber_cm⁻¹": 499, "degeneracy": 1, "lies": "in the gap between the host's phonon bands, from 342 to 538 cm⁻¹", "motion": "It's mostly a motion of other atoms, with under a tenth of its kinetic energy on Na#1.", "shares_of_its_kinetic_energy": {"N#4": 0.33, "N#3": 0.18, "N#2": 0.16, "Na#1": 0.07, "N#5": 0.03}, "moves_for_a_longest_of_1": {"Na#1": "-0.27 -0.14 -0.17", "N#2": "0.03 0.66 -0.22", "N#3": "0.62 -0.33 -0.23", "N#4": "0.02 0.01 1.00", "N#5": "0.21 0.13 0.13"}, "changes_of_bonds_with_those_moves": {"Na#1–N#2": 0.77, "Na#1–N#3": 0.84, "Na#1–N#4": 1.17, "Na#1–N#5": -0.62}}, {"r²SCAN_wavenumber_cm⁻¹": 470, "degeneracy": 1, "lies": "in the gap between the host's phonon bands, from 342 to 538 cm⁻¹", "motion": "It's mostly a motion of other atoms, with under a tenth of its kinetic energy on Na#1.", "shares_of_its_kinetic_energy": {"N#5": 0.72, "Na#1": 0.09, "N#3": 0.03, "N#2": 0.02}, "moves_for_a_longest_of_1": {"Na#1": "0.21 0.13 0.13", "N#2": "-0.01 0.16 -0.06", "N#3": "0.15 -0.09 -0.07", "N#4": "0.00 0.00 0.05", "N#5": "-0.81 -0.47 -0.34"}, "changes_of_bonds_with_those_moves": {"Na#1–N#3": 0.11, "Na#1–N#5": 1.27}, "isotopes_in_r²SCAN": [{"change": "¹⁵N in place of ¹⁴N at N#5", "wavenumber_cm⁻¹": 458, "shift_cm⁻¹": -11.6}]}], "light_atoms_in_r²SCAN": [{"atom": "Na#1", "neighbours_Å": {"N#2": 2.185, "N#3": 2.187, "N#4": 2.2, "N#5": 2.216}, "principal_axes": [{"axis": "0.50 -0.87 0.01", "force_constant_eV/Å²": 8.64, "own_wavenumber_cm⁻¹": 320, "quartiles_cm⁻¹": [200, 290, 330]}, {"axis": "-0.53 -0.30 0.79", "force_constant_eV/Å²": 7.99, "own_wavenumber_cm⁻¹": 307, "quartiles_cm⁻¹": [180, 260, 320]}, {"axis": "0.68 0.40 0.61", "force_constant_eV/Å²": 7.21, "own_wavenumber_cm⁻¹": 292, "quartiles_cm⁻¹": [180, 240, 300]}]}], "bonds_by_method_Å": {"mean from Na#1 to N#2, N#3, N#4 and N#5": {"r²SCAN": 2.197, "HSE06": 2.207, "RPBE": 2.189}}, "host_crystal": {"primitive_cell_Å": ["3.1839 0.0000 0.0000", "-1.5920 2.7574 0.0000", "0.0000 0.0000 5.1846"], "supercell_matrices": {"72 sites": [[-2, 1, 1], [2, -1, 1], [3, 3, 1]]}}, "run_times": ["r²SCAN relaxation, force constants and local modes, in VASP, in the small cell (72 atoms): 18,163 s on 16 vCPUs (Intel Xeon).", "HSE06 relaxation and displacements, in VASP, in the small cell (72 atoms): 4,496 s on 32 vCPUs (Intel Xeon).", "PBEsol relaxation and displacements, in VASP, in the small cell (72 atoms): 1,524 s on 16 vCPUs (AMD EPYC).", "RPBE relaxation and displacements, in VASP, in the small cell (72 atoms): 1,787 s on 16 vCPUs (AMD EPYC).", "r²SCAN single point at another spin, in VASP, in the small cell (72 atoms): 342 s on 16 vCPUs (Intel Xeon)."]}